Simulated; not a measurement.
{"material": "P6₃/mmc Cr₂AlC(0001) on Pnma SrTa₂O₆(101)", "family": "metals on semiconductors and insulators", "design": {"substrate": "SrTa2O6", "film": "Cr2AlC", "fit": 1}, "method": "One abrupt interface between two stoichiometric slabs in vacuum, at 0 K, with the film strained to the substrate. Indices are on the axes of each space group's standard setting. Each crystal was relaxed beforehand in r²SCAN+rVV10 in VASP. The learned potential PET-MAD ranked its faces and endings, and with D3 chose the arrangement, and but for magnetic metals and some other magnets set the film's thinning and inner displacements and each slab's far face, which DFT holds as they are. r²SCAN+rVV10 in our DFT code (PAW, 480 eV, dipole correction) relaxed up to 6 Å on each side of the interface, and the same atoms of each slab alone, for up to three pairs of endings. The values are those of the pair with the highest work of separation less the cost of its two cuts, which is the potential's less what the bare slabs gain in DFT. Band edges are those of the unstrained bulk crystals in HSE06, plus any spin–orbit shift from r²SCAN in VASP, lined up by the atoms' potentials in each slab's middle, and followed to the interface along any field there.", "check_against_measurements": {"summary": "The barriers were compared with published measurements on 249 pairs, whatever face was measured and with a pair's two barriers related by its measured gap, and were 0.45 eV off for electrons and 0.53 for holes (root mean square), with the largest misses on wide gaps. Their differences between two substrates under one metal beat predicting none, though for electrons only narrowly without the gaps of over 5 eV, but those between two metals on one substrate didn't: they were 0.44 eV off against 0.38, though 70% of those measured at 0.2 eV or more had the right sign. The works were compared with those of 62 pairs, mostly from liquid drops on ceramics or glass and then raised by 28% (the median by which the solid metals' calculated surface energies exceed their liquids' measured surface tensions), and were 0.76 J/m² too high on average, most of all on nitrides, SiC and diamond, and their differences were worse than predicting none (1.04 against 0.54 J/m²). The dipole is unchecked. Where two metals' barriers were calculated to differ by 0.65 eV or more, the measured difference was typically a third of that, so a ranking of metals is the calculation's, and may not hold in real contacts. The 25 electron barriers that were calculated at 0.6 eV or less, with 1.5 eV or more for holes, were 0.5 eV too low on average. About a fifth of the library was added after this comparison: most of its magnets, ordered alloys and semimetals, every crystal of over 24 atoms, and those with Pr, Nd or a noble gas. Eleven electron barriers with those metals, seven of them Cr's, were then 0.77 eV off, or 0.43 without Cr on BN, which was 2.2 eV too low. Three more were stopped unfinished.", "properties": {"electron barrier": {"bar": "missed, with an error in a change of substrate of 0.63 eV, against a bar of 0.40 and 1.31 for predicting no change", "least_change_taken_as_resolved": "0.65 eV"}, "hole barrier": {"bar": "missed, with an error in a change of substrate of 0.80 eV, against a bar of 0.40 and 1.71 for predicting no change", "least_change_taken_as_resolved": "0.8 eV"}}, "failed": {"a barrier's change between two metals on one substrate": "an error of 0.44 eV, against a bar of 0.40 and 0.38 for predicting no change", "work of separation": "an error in a change of 1.04 J/m², against a bar of 0.45 and 0.54 for predicting no change"}}, "known_limit": "Against measurements of liquid metals on crystals with a gap, this method's works of separation did worse than predicting no change. They are those of ideal, clean faces, and can be many times the measured ones, above all on diamond, SiC and nitrides.", "warnings": ["Cr₂AlC is taken to have no magnetic order, and so has no spin here, whether or not r²SCAN would give it a moment.", "Only those faces of SrTa₂O₆ that have small cells were tried, so it may have one of lower energy.", "Nothing tests how far the two crystals would react in time, or whether this interface could be grown. Other faces, endings or oxygen contents can give very different values."], "caution": "Some of these results are doubtful; see the notes after them.", "substrate": {"formula": "SrTa2O6", "space_group": "Pnma", "lattice_lengths_A": [11.004, 7.622, 5.608], "face": "(101)", "cells_in_the_ending": 1, "outer_planes_before_relaxing": "Sr, SrO₂ at 0.4 Å, O₃ at 1.2 Å, Ta₂O₅ at 1.6 Å (the cut goes through a plane of Sr₂, and leaves it partly filled, with Sr)", "on_the_relaxed_bare_face": "each element's outermost atom lies at a depth of 0.0 Å for Sr, 0.0 Å for O and 1.3 Å for Ta", "hse06_gap_eV": 4.8, "r2scan_rvv10_gap_without_spin_orbit_coupling_eV": 3.81, "spin_orbit_coupling_included": true, "bare_ionisation_energy_eV": 6.29, "bare_electron_affinity_eV": 1.49}, "film": {"formula": "Cr2AlC", "space_group": "P6_3/mmc", "lattice_lengths_A": [2.824, 2.824, 12.603], "face": "(0001)", "cells_in_the_ending": 1, "outer_planes_before_relaxing": "Al, Cr at 2.1 Å", "on_the_relaxed_bare_face": "each element's outermost atom lies at a depth of 0.0 Å for Al, 2.1 Å for Cr and 3.2 Å for C", "note": "The lattice lengths are the unstrained crystal's, and the bare levels the strained film's.", "bare_work_function_eV": 4.53}, "fit": "14 cells of Cr₂AlC(0001) on 1 of SrTa₂O₆(101), with [5-4-10] along [010], in 94.1 Å² and 256 atoms; the film is strained by +2.0% and −4.6% in the plane and +0.7% along its normal", "values": {"electron_barrier_eV": 0.72, "hole_barrier_eV": 4.08, "work_of_separation_J_per_m2": 0.7, "shortest_distance_across_A": 1.84, "interface_dipole_eV": 2.32}, "standard_errors": {"work_of_separation_J_per_m2": 0.04, "electron_barrier_eV": 0.2, "hole_barrier_eV": 0.2, "interface_dipole_eV": 0.11, "shortest_distance_across_A": 0.01}, "definitions": {"electron_barrier_eV": "The substrate's conduction edge less the Fermi level.", "hole_barrier_eV": "The Fermi level less the substrate's valence edge.", "work_of_separation_J_per_m2": "The energy to part the interface into two relaxed slabs, with the film still strained.", "shortest_distance_across_A": "The shortest distance between an atom of the substrate and one of the film.", "interface_dipole_eV": "How far joining raises the film's levels against the substrate's, from where a common vacuum level puts them.", "standard_errors": "Rough allowances for tied endings, a field in a slab, charge in r²SCAN's bands or a semimetal's gap on the k-mesh. They aren't statistical, and leave out the method's own error."}, "search": ["the learned potential PET-MAD, with D3's dispersion, relaxed 128 placings of 6 pairs of endings, and has a work of separation of 0.82 J/m² for this one", "SrTa₂O₆ ends, before relaxing and in one cell of its face, in Sr, SrO₂ at 0.4 Å, O₃ at 1.2 Å, Ta₂O₅ at 1.6 Å (the cut goes through a plane of Sr₂, and leaves it partly filled, with Sr)", "Cr₂AlC ends, before relaxing and in one cell of its face, in Al, Cr at 2.1 Å"], "other_endings": ["in the same DFT with SrTa₂O₆ ending in another arrangement of the same planes, which ranks 0.01 J/m² behind: electron barrier 0.76 eV, hole barrier 4.04 eV, dipole +2.42 eV and work of separation 0.71 J/m², with a bare ionisation energy of 6.16 eV for SrTa₂O₆ and Al–O nearest across (its joined cell's furthest atom, of Sr, moved 1.45 Å; less sure, for a rearranged joined cell)", "in the same DFT with SrTa₂O₆ ending in O, Sr at 0.4 Å, SrO at 0.7 Å, O₃ at 1.6 Å (the cut goes through a plane of SrO₂, and leaves it partly filled, with O), which ranks 0.02 J/m² behind: electron barrier 0.32 eV, hole barrier 4.48 eV, dipole +2.11 eV and work of separation 0.79 J/m², with a bare ionisation energy of 6.91 eV for SrTa₂O₆ and Al–O nearest across (its joined cell's furthest atom, of O, moved 0.60 Å; less sure, for charge in r²SCAN's own bands)", "another pair of endings ties with the first, in this ranking or in the potential's alone, so its values could have come first"], "bonding": "shortest distance across 1.84 Å (Al–O, the film's atom first); contacts within 1.17 times their covalent radii and 0.7 Å of both atoms' shortest: Al–O 2.1 per nm² at 1.84–1.86 Å, Al–Sr 4.2 per nm² at 3.00–3.39 Å", "structure": {"cell_A": [[7.622, 0.0, 0.0], [0.0, 12.351, 0.0], [0.0, 0.0, 46.08]], "symbols": "Sr O O Sr O O O O O Ta Ta O O O O Ta Ta O O Ta Ta O O O O Ta Ta O O O O O Sr O O Sr Sr O O Sr O O O O O Ta Ta O O O O Ta Ta O O Ta Ta O O O O Ta Ta O O O O O Sr O O Sr Sr O O Sr O O O O O Ta Ta O O O O Ta Ta O O Ta Ta O O O O Ta Ta O O O O O Sr O O Sr Sr O O Sr O O O O O Ta Ta O O O O Ta Ta O O Ta Ta O O O O Ta Ta O O O O O Sr O O Sr Cr C Cr Al Cr C Cr Al Cr C Cr Al Cr C Cr Al Cr C Cr Al Cr C Cr Al Cr C Cr Al Cr C Cr Al Cr C Cr Al Cr C Cr Al Cr C Cr Al Cr C Cr Al Cr C Cr Al Cr C Cr Al Cr C Cr Al Cr C Cr Al Cr C Cr Al Cr C Cr Al Cr C Cr Al Cr C Cr Al Cr C Cr Al Cr C Cr Al Cr C Cr Al Cr C Cr Al Cr C Cr Al Cr C Cr Al Cr C Cr Al Cr C Cr Al", "substrate_atoms": 144, "positions_from_the_learned_potential_A": [[5.71, 1.72, 6.86], [4.14, 5.91, 6.9], [7.29, 5.91, 6.9], [5.72, 7.7, 7.08], [5.72, 10.53, 7.38], [7.39, 3.08, 7.78], [4.03, 3.08, 7.79], [0.14, 8.82, 8.06], [3.68, 8.82, 8.06], [7.57, 10.83, 8.16], [3.86, 10.83, 8.16], [1.91, 4.87, 8.43], [4.11, 0.34, 8.05], [7.32, 0.34, 8.05], [1.91, 10.95, 7.92], [7.6, 4.92, 8.36], [3.84, 4.92, 8.36], [1.91, 1.58, 9.05], [5.72, 5.03, 9.06], [0.08, 1.94, 9.5], [3.73, 1.94, 9.5], [5.72, 8.24, 9.67], [3.51, 6.44, 9.82], [0.3, 6.44, 9.82], [5.72, 1.86, 9.66], [0.05, 8.25, 9.93], [3.77, 8.24, 9.93], [7.38, 10.58, 9.96], [4.05, 10.58, 9.96], [0.23, 3.62, 10.3], [3.58, 3.62, 10.3], [1.91, 8.81, 10.28], [1.91, 11.27, 11.18], [3.48, 0.93, 11.15], [0.33, 0.93, 11.15], [1.91, 5.11, 11.42], [5.72, 4.2, 11.46], [4.15, 8.5, 11.87], [7.28, 8.5, 11.87], [5.72, 10.61, 11.92], [5.72, 0.72, 12.64], [7.36, 5.67, 12.78], [4.08, 5.67, 12.78], [0.26, 11.37, 13.02], [3.55, 11.37, 13.02], [7.59, 1.11, 13.09], [3.84, 1.11, 13.09], [1.91, 7.34, 13.1], [4.19, 2.98, 13.25], [7.24, 2.98, 13.25], [1.91, 1.33, 13.42], [7.59, 7.48, 13.47], [3.84, 7.48, 13.47], [1.91, 4.35, 13.94], [5.72, 7.62, 14.05], [0.03, 4.49, 14.52], [3.78, 4.49, 14.52], [5.72, 10.64, 14.56], [3.43, 8.99, 14.73], [0.38, 8.99, 14.73], [5.72, 4.63, 14.89], [0.03, 10.86, 14.89], [3.78, 10.86, 14.89], [7.36, 0.6, 14.96], [4.08, 0.6, 14.96], [0.26, 6.3, 15.2], [3.55, 6.3, 15.2], [1.91, 11.25, 15.35], [1.91, 1.37, 16.1], [3.43, 3.52, 16.12], [0.38, 3.52, 16.12], [1.91, 7.74, 16.48], [5.72, 6.77, 16.5], [4.19, 10.99, 16.86], [7.24, 10.99, 16.86], [5.72, 0.79, 16.88], [5.72, 3.27, 17.64], [7.36, 8.21, 17.78], [4.08, 8.21, 17.78], [0.26, 1.56, 18.02], [3.55, 1.56, 18.02], [7.59, 3.66, 18.09], [3.84, 3.66, 18.09], [1.91, 9.89, 18.09], [4.19, 5.53, 18.25], [7.24, 5.53, 18.25], [1.91, 3.88, 18.42], [7.59, 10.02, 18.47], [3.84, 10.02, 18.47], [1.91, 6.9, 18.94], [5.72, 10.16, 19.04], [0.03, 7.04, 19.51], [3.78, 7.04, 19.51], [5.72, 0.83, 19.56], [3.43, 11.54, 19.73], [0.38, 11.54, 19.73], [5.72, 7.17, 19.89], [0.03, 1.06, 19.89], [3.78, 1.06, 19.89], [7.36, 3.15, 19.96], [4.08, 3.15, 19.96], [0.26, 8.85, 20.2], [3.55, 8.85, 20.2], [1.91, 1.44, 20.34], [1.91, 3.94, 21.06], [3.47, 6.06, 21.14], [0.34, 6.05, 21.13], [1.9, 10.25, 21.54], [5.71, 9.35, 21.54], [4.19, 1.22, 21.83], [7.25, 1.2, 21.84], [5.72, 3.32, 21.78], [5.72, 5.8, 22.68], [7.39, 10.72, 22.84], [4.03, 10.74, 22.84], [0.22, 4.05, 23.03], [3.6, 4.06, 23.04], [7.57, 6.3, 23.07], [3.87, 6.31, 23.07], [1.9, 0.14, 23.23], [4.13, 8.12, 23.37], [7.29, 8.11, 23.36], [1.91, 6.37, 23.29], [7.55, 0.2, 23.43], [3.9, 0.23, 23.43], [1.9, 9.34, 24.21], [5.72, 0.36, 23.94], [0.01, 9.66, 24.76], [3.79, 9.72, 24.74], [5.72, 3.59, 25.02], [3.57, 1.85, 24.63], [0.23, 1.84, 24.63], [5.7, 9.62, 24.93], [0.04, 3.72, 24.84], [3.78, 3.74, 24.85], [7.5, 5.73, 24.94], [3.94, 5.74, 24.95], [0.26, 11.45, 25.23], [3.58, 11.52, 25.22], [1.91, 3.9, 25.52], [1.92, 6.9, 25.73], [3.38, 9.05, 26.49], [0.34, 8.77, 26.44], [1.91, 0.73, 25.94], [0.45, 4.35, 39.22], [6.45, 4.63, 38.18], [7.01, 3.15, 37.07], [0.49, 4.32, 34.96], [7.0, 3.17, 32.87], [6.45, 4.63, 31.77], [0.45, 4.34, 30.69], [6.99, 3.19, 28.51], [2.63, 2.58, 39.22], [1.01, 2.87, 38.18], [1.57, 1.39, 37.07], [2.67, 2.56, 34.96], [1.56, 1.4, 32.89], [1.0, 2.88, 31.81], [2.63, 2.6, 30.74], [1.48, 1.49, 28.8], [5.35, 3.47, 39.22], [3.73, 3.75, 38.18], [4.29, 2.27, 37.07], [5.39, 3.44, 34.96], [4.29, 2.28, 32.88], [3.74, 3.76, 31.81], [5.34, 3.46, 30.68], [4.22, 2.31, 28.53], [2.08, 12.29, 39.22], [0.46, 0.22, 38.18], [1.02, 11.09, 37.07], [2.12, 12.26, 34.96], [1.03, 11.07, 32.83], [0.45, 0.23, 31.8], [2.07, 12.31, 30.75], [1.02, 11.21, 28.62], [4.8, 0.82, 39.22], [3.18, 1.1, 38.18], [3.75, 11.98, 37.07], [4.85, 0.79, 34.96], [3.74, 11.96, 32.85], [3.18, 1.11, 31.81], [4.8, 0.84, 30.71], [3.69, 12.06, 28.61], [7.52, 1.7, 39.22], [5.91, 1.99, 38.18], [6.47, 0.51, 37.07], [7.57, 1.67, 34.96], [6.45, 0.5, 32.87], [5.89, 2.0, 31.8], [7.5, 1.72, 30.74], [6.43, 0.58, 28.56], [1.54, 9.64, 39.22], [7.54, 9.93, 38.18], [0.48, 8.45, 37.07], [1.58, 9.61, 34.96], [0.49, 8.46, 32.8], [7.55, 9.93, 31.69], [1.54, 9.63, 30.54], [0.34, 8.52, 28.25], [4.26, 10.52, 39.22], [2.64, 10.81, 38.18], [3.2, 9.33, 37.07], [4.3, 10.5, 34.96], [3.2, 9.33, 32.81], [2.63, 10.79, 31.72], [4.25, 10.54, 30.63], [3.21, 9.35, 28.27], [6.98, 11.41, 39.22], [5.36, 11.69, 38.18], [5.92, 10.21, 37.07], [7.02, 11.38, 34.96], [5.93, 10.2, 32.82], [5.35, 11.69, 31.76], [6.98, 11.44, 30.69], [5.85, 10.32, 28.56], [0.99, 7.0, 39.22], [7.0, 7.28, 38.18], [7.56, 5.8, 37.07], [1.04, 6.97, 34.96], [7.55, 5.82, 32.84], [6.99, 7.29, 31.73], [0.97, 6.99, 30.65], [7.51, 5.8, 28.55], [3.71, 7.88, 39.22], [2.1, 8.16, 38.18], [2.66, 6.68, 37.07], [3.76, 7.85, 34.96], [2.66, 6.71, 32.83], [2.1, 8.17, 31.69], [3.73, 7.89, 30.62], [2.65, 6.65, 28.71], [6.44, 8.76, 39.22], [4.82, 9.04, 38.18], [5.38, 7.56, 37.07], [6.48, 8.73, 34.96], [5.38, 7.58, 32.82], [4.83, 9.05, 31.71], [6.45, 8.76, 30.6], [5.35, 7.52, 28.54], [3.17, 5.23, 39.22], [1.55, 5.51, 38.18], [2.11, 4.04, 37.07], [3.21, 5.2, 34.96], [2.11, 4.06, 32.88], [1.54, 5.53, 31.76], [3.17, 5.21, 30.71], [2.12, 4.05, 28.54], [5.89, 6.11, 39.22], [4.27, 6.4, 38.18], [4.83, 4.92, 37.07], [5.94, 6.09, 34.96], [4.84, 4.94, 32.86], [4.27, 6.41, 31.75], [5.89, 6.1, 30.69], [4.77, 4.91, 28.52]], "relaxed_positions_A": [[5.71, 1.72, 6.86], [4.14, 5.91, 6.9], [7.29, 5.91, 6.9], [5.72, 7.7, 7.08], [5.72, 10.53, 7.38], [7.39, 3.08, 7.78], [4.03, 3.08, 7.79], [0.14, 8.82, 8.06], [3.68, 8.82, 8.06], [7.57, 10.83, 8.16], [3.86, 10.83, 8.16], [1.91, 4.87, 8.43], [4.11, 0.34, 8.05], [7.32, 0.34, 8.05], [1.91, 10.95, 7.92], [7.6, 4.92, 8.36], [3.84, 4.92, 8.36], [1.91, 1.58, 9.05], [5.72, 5.03, 9.06], [0.08, 1.94, 9.5], [3.73, 1.94, 9.5], [5.72, 8.24, 9.67], [3.51, 6.44, 9.82], [0.3, 6.44, 9.82], [5.72, 1.86, 9.66], [0.05, 8.25, 9.93], [3.77, 8.24, 9.93], [7.38, 10.58, 9.96], [4.05, 10.58, 9.96], [0.23, 3.62, 10.3], [3.58, 3.62, 10.3], [1.91, 8.81, 10.28], [1.91, 11.27, 11.18], [3.48, 0.93, 11.15], [0.33, 0.93, 11.15], [1.91, 5.11, 11.42], [5.72, 4.2, 11.46], [4.15, 8.5, 11.87], [7.28, 8.5, 11.87], [5.72, 10.61, 11.92], [5.72, 0.72, 12.64], [7.36, 5.67, 12.78], [4.08, 5.67, 12.78], [0.26, 11.37, 13.02], [3.55, 11.37, 13.02], [7.59, 1.11, 13.09], [3.84, 1.11, 13.09], [1.91, 7.34, 13.1], [4.19, 2.98, 13.25], [7.24, 2.98, 13.25], [1.91, 1.33, 13.42], [7.59, 7.48, 13.47], [3.84, 7.48, 13.47], [1.91, 4.35, 13.94], [5.72, 7.62, 14.05], [0.03, 4.49, 14.52], [3.78, 4.49, 14.52], [5.72, 10.64, 14.56], [3.43, 8.99, 14.73], [0.38, 8.99, 14.73], [5.72, 4.63, 14.89], [0.03, 10.86, 14.89], [3.78, 10.86, 14.89], [7.36, 0.6, 14.96], [4.08, 0.6, 14.96], [0.26, 6.3, 15.2], [3.55, 6.3, 15.2], [1.91, 11.25, 15.35], [1.91, 1.37, 16.1], [3.43, 3.52, 16.12], [0.38, 3.52, 16.12], [1.91, 7.74, 16.48], [5.72, 6.77, 16.5], [4.19, 10.99, 16.86], [7.24, 10.99, 16.86], [5.72, 0.79, 16.88], [5.72, 3.27, 17.64], [7.36, 8.21, 17.78], [4.08, 8.21, 17.78], [0.26, 1.56, 18.02], [3.55, 1.56, 18.02], [7.59, 3.66, 18.09], [3.84, 3.66, 18.09], [1.91, 9.89, 18.09], [4.19, 5.53, 18.25], [7.24, 5.53, 18.25], [1.91, 3.88, 18.42], [7.59, 10.02, 18.47], [3.84, 10.02, 18.47], [1.91, 6.9, 18.94], [5.72, 10.16, 19.04], [0.03, 7.04, 19.51], [3.78, 7.04, 19.51], [5.72, 0.83, 19.56], [3.43, 11.54, 19.73], [0.38, 11.54, 19.73], [5.72, 7.17, 19.89], [0.03, 1.06, 19.89], [3.78, 1.06, 19.89], [7.36, 3.15, 19.96], [4.08, 3.15, 19.96], [0.26, 8.85, 20.2], [3.55, 8.85, 20.2], [1.91, 1.44, 20.34], [1.91, 3.92, 21.11], [3.46, 6.05, 21.12], [0.35, 6.05, 21.11], [1.9, 10.22, 21.58], [5.71, 9.34, 21.56], [4.2, 1.21, 21.82], [7.24, 1.19, 21.83], [5.72, 3.32, 21.82], [5.72, 5.82, 22.64], [7.39, 10.72, 22.85], [4.04, 10.74, 22.83], [0.2, 4.06, 23.04], [3.61, 4.07, 23.04], [7.57, 6.28, 23.07], [3.87, 6.29, 23.07], [1.9, 0.13, 23.16], [4.12, 8.1, 23.37], [7.3, 8.09, 23.37], [1.91, 6.37, 23.27], [7.55, 0.2, 23.44], [3.89, 0.22, 23.43], [1.9, 9.32, 24.22], [5.72, 0.38, 23.93], [0.0, 9.66, 24.78], [3.78, 9.71, 24.76], [5.71, 3.57, 25.01], [3.55, 1.86, 24.59], [0.26, 1.84, 24.61], [5.71, 9.63, 24.94], [0.02, 3.71, 24.87], [3.77, 3.73, 24.87], [7.49, 5.73, 24.93], [3.95, 5.74, 24.93], [0.28, 11.46, 25.22], [3.55, 11.52, 25.19], [1.9, 3.9, 25.51], [1.91, 6.9, 25.71], [3.38, 9.04, 26.5], [0.35, 8.79, 26.47], [1.92, 0.76, 25.96], [0.46, 4.34, 39.2], [6.46, 4.63, 38.16], [7.02, 3.15, 37.04], [0.5, 4.32, 34.94], [7.01, 3.18, 32.88], [6.46, 4.63, 31.77], [0.46, 4.34, 30.68], [7.0, 3.18, 28.54], [2.64, 2.58, 39.2], [1.02, 2.86, 38.16], [1.58, 1.38, 37.04], [2.68, 2.55, 34.94], [1.56, 1.4, 32.89], [1.01, 2.88, 31.81], [2.65, 2.59, 30.75], [1.48, 1.5, 28.84], [5.36, 3.46, 39.2], [3.74, 3.75, 38.16], [4.3, 2.27, 37.04], [5.4, 3.43, 34.94], [4.29, 2.28, 32.89], [3.75, 3.76, 31.81], [5.36, 3.45, 30.7], [4.24, 2.32, 28.55], [2.09, 12.28, 39.2], [0.48, 0.22, 38.16], [1.04, 11.09, 37.04], [2.14, 12.26, 34.94], [1.02, 11.07, 32.84], [0.46, 0.23, 31.81], [2.1, 12.31, 30.76], [1.05, 11.26, 28.66], [4.82, 0.81, 39.2], [3.2, 1.1, 38.16], [3.76, 11.97, 37.04], [4.86, 0.79, 34.94], [3.75, 11.96, 32.86], [3.2, 1.11, 31.82], [4.82, 0.83, 30.7], [3.68, 12.08, 28.66], [7.54, 1.7, 39.2], [5.92, 1.98, 38.16], [6.48, 0.5, 37.04], [7.58, 1.67, 34.94], [6.46, 0.5, 32.88], [5.9, 1.99, 31.81], [7.52, 1.71, 30.75], [6.45, 0.59, 28.61], [1.55, 9.64, 39.2], [7.55, 9.92, 38.16], [0.49, 8.44, 37.04], [1.59, 9.61, 34.94], [0.48, 8.46, 32.82], [7.55, 9.92, 31.71], [1.55, 9.64, 30.56], [0.35, 8.52, 28.31], [4.27, 10.52, 39.2], [2.65, 10.8, 38.16], [3.21, 9.32, 37.04], [4.32, 10.49, 34.94], [3.2, 9.33, 32.82], [2.64, 10.79, 31.74], [4.25, 10.53, 30.65], [3.21, 9.37, 28.3], [6.99, 11.4, 39.2], [5.38, 11.69, 38.16], [5.94, 10.21, 37.04], [7.04, 11.37, 34.94], [5.92, 10.21, 32.83], [5.36, 11.69, 31.76], [7.0, 11.43, 30.69], [5.85, 10.34, 28.64], [1.0, 6.99, 39.2], [7.01, 7.27, 38.16], [7.57, 5.79, 37.04], [1.05, 6.96, 34.94], [7.55, 5.82, 32.85], [6.99, 7.29, 31.74], [0.98, 7.0, 30.66], [7.5, 5.79, 28.6], [3.73, 7.87, 39.2], [2.11, 8.16, 38.16], [2.67, 6.68, 37.04], [3.77, 7.85, 34.94], [2.65, 6.72, 32.84], [2.1, 8.18, 31.7], [3.74, 7.88, 30.62], [2.6, 6.63, 28.73], [6.45, 8.75, 39.2], [4.83, 9.04, 38.16], [5.39, 7.56, 37.04], [6.49, 8.73, 34.94], [5.37, 7.59, 32.83], [4.83, 9.05, 31.72], [6.45, 8.76, 30.62], [5.36, 7.53, 28.6], [3.18, 5.23, 39.2], [1.56, 5.51, 38.16], [2.12, 4.03, 37.04], [3.23, 5.2, 34.94], [2.1, 4.06, 32.87], [1.55, 5.53, 31.76], [3.18, 5.22, 30.72], [2.13, 4.04, 28.6], [5.9, 6.11, 39.2], [4.29, 6.39, 38.16], [4.85, 4.91, 37.04], [5.95, 6.08, 34.94], [4.84, 4.94, 32.86], [4.27, 6.41, 31.75], [5.89, 6.1, 30.68], [4.77, 4.9, 28.59]], "largest_force_eV_per_A": 0.023}, "notes_on_the_results": {"warnings": ["SrTa₂O₆'s bare levels, and so the dipole, are those of its partly filled plane, and may be far from a real surface's. So may the line-up, where the crystals hardly bond."]}, "run_times": ["structure search with the learned potential PET-MAD and D3 (256 atoms): 1,722 s on 16 vCPUs (AMD EPYC).", "r²SCAN+rVV10 potentials and edges of a bulk crystal in our DFT code (36 atoms): 10 s on 16 vCPUs (AMD EPYC).", "HSE06 band edges of a bulk crystal in our DFT code (36 atoms): 20 s on 60 vCPUs (AMD EPYC).", "r²SCAN+rVV10 relaxation of a slab in our DFT code, 7 runs (112 to 256 atoms): 35 to 1,084 s each on 16 vCPUs (AMD EPYC).", "r²SCAN+rVV10 single point of a slab in our DFT code, 3 runs (256 atoms): 298 to 351 s each on 60 vCPUs (AMD EPYC, Intel Xeon).", "r²SCAN+rVV10 single point of a slab in our DFT code, 4 runs (112 to 144 atoms): 48 to 284 s each on 16 vCPUs (AMD EPYC)."]}